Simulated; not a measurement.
{"material": "P2₁/m TiS₃(001) on Amm2 BaTiO₃(010)", "family": "junctions of semiconductors and insulators", "design": {"substrate": "BaTiO3 Amm2", "film": "TiS3", "fit": 1}, "method": "One abrupt interface between two stoichiometric slabs in vacuum, at 0 K, with the film strained to the substrate. Indices are on the axes of each space group's standard setting. Each crystal was relaxed beforehand in r²SCAN+rVV10 in VASP. The learned potential PET-MAD ranked its faces and endings, and with D3 chose the arrangement, and but for magnetic metals and some other magnets set the film's thinning and inner displacements and each slab's far face, which DFT holds as they are. r²SCAN+rVV10 in our DFT code (PAW, 480 eV, dipole correction) relaxed up to 6 Å on each side of the interface, and the same atoms of each slab alone, for up to three pairs of endings. The values are those of the pair with the highest work of separation less the cost of its two cuts, which is the potential's less what the bare slabs gain in DFT. Band edges are those of the unstrained bulk crystals in HSE06, plus any spin–orbit shift from r²SCAN in VASP, lined up by the atoms' potentials in each slab's middle, and followed to the interface along any field there.", "check_against_measurements": {"summary": "The valence offsets were compared with published measurements on 103 pairs, whatever face was measured, and the conduction offsets on 40, many of them derived from measured gaps. They were 0.91 and 0.93 eV off (root mean square). Half of the valence offsets were within 0.38 eV, but 19 missed by over 1 eV, and the worst by 3.9 eV. Sorted afterwards, those with a face that is said to be made neutral by a partly filled plane, or with a warning of a field, did no better than predicting no change, and those with a gap of over 6 eV were about 1.2 eV off. The work and the dipole are unchecked. About a fifth of the library was added after this comparison: most of its magnets, ordered alloys and semimetals, every crystal of over 24 atoms, and those with Pr, Nd or a noble gas.", "properties": {"valence offset": {"bar": "missed, with a mean error in a change of 0.92 eV, against a bar of 0.35 and 1.76 for predicting no change", "least_change_taken_as_resolved": "0.95 eV"}, "conduction offset": {"bar": "missed, with a mean error in a change of 0.70 eV, against a bar of 0.35 and 1.42 for predicting no change", "least_change_taken_as_resolved": "0.95 eV"}}}, "warnings": ["Nothing tests how far the two crystals would react in time, or whether this interface could be grown. Other faces, endings or oxygen contents can give very different values."], "caution": "Some of these results are doubtful; see the notes after them.", "substrate": {"formula": "BaTiO3", "space_group": "Amm2", "lattice_lengths_A": [3.972, 5.668, 5.683], "face": "(010)", "cells_in_the_ending": 1, "outer_planes_before_relaxing": "O, BaTiO at 1.4 Å, O₂ at 2.8 Å (the cut goes through a plane of O₂, and leaves it partly filled, with O)", "on_the_relaxed_bare_face": "each element's outermost atom lies at a depth of 0.0 Å for O, 1.1 Å for Ba and 1.2 Å for Ti", "hse06_gap_eV": 3.52, "r2scan_rvv10_gap_without_spin_orbit_coupling_eV": 2.44, "spin_orbit_coupling_included": true, "bare_ionisation_energy_eV": 6.99, "bare_electron_affinity_eV": 3.47}, "film": {"formula": "TiS3", "space_group": "P2_1/m", "lattice_lengths_A": [4.988, 3.403, 8.81], "face": "(001)", "cells_in_the_ending": 1, "outer_planes_before_relaxing": "S₂, Ti at 1.5 Å, S at 2.4 Å", "on_the_relaxed_bare_face": "each element's outermost atom lies at a depth of 0.0 Å for S and 1.5 Å for Ti", "note": "The lattice lengths are the unstrained crystal's, and the bare levels the strained film's.", "hse06_gap_eV": 1.09, "r2scan_rvv10_gap_without_spin_orbit_coupling_eV": 0.49, "spin_orbit_coupling_included": false, "bare_ionisation_energy_eV": 5.88, "bare_electron_affinity_eV": 4.8}, "fit": "4 cells of TiS₃(001) on 3 of BaTiO₃(010), with [010] along [10-1], in 67.7 Å² and 201 atoms; the film is strained by +1.9% and −2.2% in the plane and +0.0% along its normal", "values": {"valence_offset_eV": 1.06, "conduction_offset_eV": -1.37, "work_of_separation_J_per_m2": 0.33, "shortest_distance_across_A": 2.83, "interface_dipole_eV": -0.04, "alignment": "straddling (type I), with the lower conduction edge in TiS₃ and the higher valence edge in TiS₃"}, "standard_errors": {}, "definitions": {"valence_offset_eV": "The film's valence edge less the substrate's.", "conduction_offset_eV": "The film's conduction edge less the substrate's.", "work_of_separation_J_per_m2": "The energy to part the interface into two relaxed slabs, with the film still strained.", "shortest_distance_across_A": "The shortest distance between an atom of the substrate and one of the film.", "interface_dipole_eV": "How far joining raises the film's levels against the substrate's, from where a common vacuum level puts them."}, "search": ["the learned potential PET-MAD, with D3's dispersion, relaxed 32 placings, and has a work of separation of 0.42 J/m² for this one", "BaTiO₃ ends, before relaxing and in one cell of its face, in O, BaTiO at 1.4 Å, O₂ at 2.8 Å (the cut goes through a plane of O₂, and leaves it partly filled, with O)", "TiS₃ ends, before relaxing and in one cell of its face, in S₂, Ti at 1.5 Å, S at 2.4 Å"], "other_endings": [], "bonding": "shortest distance across 2.83 Å (S–O, the film's atom first); contacts within 1.17 times their covalent radii and 0.7 Å of both atoms' shortest: S–Ba 3.0 per nm² at 3.55–3.56 Å", "structure": {"cell_A": [[3.972, 5.683, 0.0], [-7.943, 5.683, 0.0], [0.0, 0.0, 60.48]], "symbols": "O Ba Ti O O O Ba Ti O O O Ba Ti O O O Ba Ti O O O Ba Ti O O O Ba Ti O O O Ba Ti O O O Ba Ti O O O Ba Ti O O O Ba Ti O O O Ba Ti O O O Ba Ti O O O Ba Ti O O O Ba Ti O O O Ba Ti O O O Ba Ti O O O Ba Ti O O O Ba Ti O O O Ba Ti O O O Ba Ti O O O Ba Ti O O S S Ti S S Ti S S S S Ti S S Ti S S S S Ti S S Ti S S S S Ti S S Ti S S S S Ti S S Ti S S S S Ti S S Ti S S S S Ti S S Ti S S S S Ti S S Ti S S S S Ti S S Ti S S S S Ti S S Ti S S S S Ti S S Ti S S S S Ti S S Ti S S", "substrate_atoms": 105, "positions_from_the_learned_potential_A": [[-1.99, 7.1, 7.77], [-3.97, 5.69, 8.82], [-1.98, 8.31, 9.01], [-3.98, 8.7, 8.92], [-1.99, 7.2, 10.43], [-5.96, 4.43, 10.31], [-3.97, 8.54, 11.81], [-5.95, 5.6, 11.75], [-3.97, 5.75, 11.76], [-5.96, 4.35, 13.17], [-1.99, 7.2, 13.22], [-3.97, 5.69, 14.61], [-1.99, 8.47, 14.61], [-3.97, 8.6, 14.61], [-1.99, 7.2, 16.01], [-5.96, 4.35, 16.05], [-3.97, 8.53, 17.45], [-5.96, 5.62, 17.45], [-3.97, 5.76, 17.45], [-5.96, 4.35, 18.84], [-1.99, 7.2, 18.89], [-3.97, 5.69, 20.28], [-1.99, 8.47, 20.28], [-3.97, 8.6, 20.28], [-1.98, 7.2, 21.63], [-5.95, 4.34, 21.75], [-3.98, 8.54, 23.07], [-6.04, 5.6, 23.17], [-3.93, 5.75, 23.14], [-5.96, 4.44, 24.61], [-1.97, 7.22, 24.4], [-4.0, 5.66, 26.11], [-1.99, 8.29, 25.85], [-3.94, 8.69, 25.93], [-2.01, 7.02, 27.04], [-5.96, 7.1, 7.77], [0.0, 0.01, 8.82], [-5.95, 8.31, 9.01], [-0.0, 3.01, 8.92], [-5.96, 7.2, 10.43], [1.98, 4.43, 10.31], [0.0, 2.85, 11.81], [1.99, 5.6, 11.75], [-0.0, 0.06, 11.76], [1.99, 4.35, 13.17], [-5.96, 7.2, 13.22], [0.0, 0.01, 14.61], [-5.96, 8.47, 14.61], [0.0, 2.92, 14.61], [-5.96, 7.2, 16.01], [1.99, 4.35, 16.05], [0.0, 2.85, 17.45], [1.99, 5.62, 17.45], [0.0, 0.08, 17.45], [1.99, 4.35, 18.84], [-5.96, 7.2, 18.89], [0.0, 0.01, 20.28], [-5.96, 8.47, 20.28], [0.0, 2.92, 20.28], [-5.95, 7.21, 21.63], [1.99, 4.34, 21.76], [-0.01, 2.86, 23.08], [1.92, 5.6, 23.18], [0.03, 0.08, 23.12], [2.01, 4.46, 24.64], [-5.94, 7.22, 24.42], [-3.95, 11.35, 26.31], [-5.95, 8.34, 25.83], [0.01, 3.0, 25.94], [-5.93, 7.14, 27.08], [1.98, 7.1, 7.77], [0.0, 5.69, 8.82], [-1.98, 2.63, 9.01], [-3.98, 3.01, 8.92], [-1.99, 1.51, 10.43], [-1.99, 4.43, 10.31], [-3.97, 2.85, 11.81], [-1.98, 5.6, 11.75], [-0.0, 5.75, 11.76], [-1.99, 4.35, 13.17], [-1.99, 1.51, 13.22], [0.0, 5.69, 14.61], [-1.99, 2.78, 14.61], [-3.97, 2.92, 14.61], [-1.99, 1.51, 16.01], [-1.99, 4.35, 16.05], [-3.97, 2.85, 17.45], [-1.99, 5.62, 17.45], [-0.0, 5.76, 17.45], [-1.99, 4.35, 18.84], [-1.99, 1.51, 18.89], [0.0, 5.69, 20.28], [-1.99, 2.78, 20.28], [-3.97, 2.92, 20.28], [-1.98, 1.52, 21.64], [-1.98, 4.34, 21.75], [-3.98, 2.86, 23.07], [-2.05, 5.6, 23.17], [0.04, 5.75, 23.14], [-1.98, 4.44, 24.62], [-1.98, 1.54, 24.43], [0.01, 5.67, 26.18], [-1.98, 2.64, 25.86], [-3.98, 2.98, 25.96], [-1.97, 1.41, 27.09], [-4.34, 7.43, 52.71], [1.28, 3.41, 52.71], [1.45, 5.42, 51.23], [-4.5, 9.68, 50.3], [0.46, 3.99, 49.48], [-5.5, 8.25, 48.55], [2.61, 4.59, 47.07], [-3.69, 9.09, 47.05], [0.55, 3.95, 43.99], [-5.75, 8.44, 43.98], [2.36, 4.77, 42.5], [-3.6, 9.03, 41.57], [1.37, 3.35, 40.74], [-4.59, 7.61, 39.81], [-4.42, 9.63, 38.33], [1.19, 5.6, 38.31], [1.45, 3.3, 35.25], [-4.85, 7.79, 35.24], [-4.68, 9.8, 33.76], [1.28, 5.54, 32.81], [-5.67, 8.39, 32.01], [0.28, 4.11, 31.07], [-3.47, 8.94, 29.52], [2.11, 4.93, 29.57], [-0.37, 4.59, 52.71], [-2.69, 6.25, 52.71], [-2.52, 8.26, 51.23], [-0.53, 6.83, 50.3], [-3.51, 6.83, 49.48], [-1.52, 5.41, 48.55], [-1.36, 7.43, 47.07], [0.28, 6.24, 47.05], [-3.42, 6.79, 43.99], [-1.78, 5.6, 43.98], [-1.61, 7.61, 42.5], [0.37, 6.19, 41.57], [-2.61, 6.19, 40.74], [-0.62, 4.76, 39.81], [-0.45, 6.79, 38.33], [-2.78, 8.44, 38.31], [-2.52, 6.14, 35.25], [-0.88, 4.95, 35.24], [-0.71, 6.96, 33.76], [-2.71, 8.39, 32.86], [-1.7, 5.54, 32.01], [-3.68, 6.98, 31.1], [0.43, 6.1, 29.57], [-1.8, 7.83, 29.76], [-6.32, 4.59, 52.71], [-0.71, 0.57, 52.71], [-0.53, 2.58, 51.23], [-6.49, 6.83, 50.3], [-1.52, 1.15, 49.48], [-7.48, 5.41, 48.55], [0.63, 1.75, 47.07], [-5.67, 6.24, 47.05], [-1.44, 1.11, 43.99], [-7.74, 5.6, 43.98], [0.37, 1.93, 42.5], [-5.59, 6.19, 41.57], [-0.62, 0.51, 40.74], [-6.58, 4.76, 39.81], [-6.41, 6.79, 38.33], [-0.8, 2.75, 38.31], [-0.53, 0.46, 35.25], [-6.84, 4.95, 35.24], [-6.67, 6.96, 33.76], [-0.71, 2.69, 32.82], [-7.67, 5.55, 32.01], [-1.71, 1.29, 31.05], [-5.57, 6.13, 29.76], [0.08, 2.13, 29.54], [-2.35, 1.75, 52.71], [-4.68, 3.41, 52.71], [-4.51, 5.42, 51.23], [-2.52, 3.99, 50.3], [-5.49, 3.99, 49.48], [-3.51, 2.57, 48.55], [-3.34, 4.59, 47.07], [-1.7, 3.4, 47.05], [-5.41, 3.95, 43.99], [-3.77, 2.75, 43.98], [-3.6, 4.77, 42.5], [-1.61, 3.34, 41.57], [-4.59, 3.35, 40.74], [-2.6, 1.92, 39.81], [-2.44, 3.94, 38.33], [-4.77, 5.6, 38.31], [-4.5, 3.3, 35.25], [-2.86, 2.11, 35.24], [-2.69, 4.12, 33.76], [-4.66, 5.55, 32.86], [-3.68, 2.7, 32.01], [-5.68, 4.13, 31.14], [-1.56, 3.32, 29.6], [-3.88, 5.02, 29.52]], "relaxed_positions_A": [[-1.99, 7.1, 7.77], [-3.97, 5.69, 8.82], [-1.98, 8.31, 9.01], [-3.98, 8.7, 8.92], [-1.99, 7.2, 10.43], [-5.96, 4.43, 10.31], [-3.97, 8.54, 11.81], [-5.95, 5.6, 11.75], [-3.97, 5.75, 11.76], [-5.96, 4.35, 13.17], [-1.99, 7.2, 13.22], [-3.97, 5.69, 14.61], [-1.99, 8.47, 14.61], [-3.97, 8.6, 14.61], [-1.99, 7.2, 16.01], [-5.96, 4.35, 16.05], [-3.97, 8.53, 17.45], [-5.96, 5.62, 17.45], [-3.97, 5.76, 17.45], [-5.96, 4.35, 18.84], [-1.99, 7.2, 18.89], [-3.97, 5.69, 20.28], [-1.99, 8.47, 20.28], [-3.97, 8.6, 20.28], [-1.98, 7.2, 21.65], [-5.95, 4.35, 21.75], [-3.98, 8.56, 23.08], [-6.01, 5.62, 23.14], [-3.94, 5.77, 23.14], [-5.95, 4.45, 24.6], [-1.97, 7.23, 24.43], [-3.97, 5.71, 26.06], [-1.99, 8.34, 25.85], [-3.96, 8.72, 25.93], [-2.0, 7.1, 27.08], [-5.96, 7.1, 7.77], [0.0, 0.01, 8.82], [-5.95, 8.31, 9.01], [-0.0, 3.01, 8.92], [-5.96, 7.2, 10.43], [1.98, 4.43, 10.31], [0.0, 2.85, 11.81], [1.99, 5.6, 11.75], [-0.0, 0.06, 11.76], [1.99, 4.35, 13.17], [-5.96, 7.2, 13.22], [0.0, 0.01, 14.61], [-5.96, 8.47, 14.61], [0.0, 2.92, 14.61], [-5.96, 7.2, 16.01], [1.99, 4.35, 16.05], [0.0, 2.85, 17.45], [1.99, 5.62, 17.45], [0.0, 0.08, 17.45], [1.99, 4.35, 18.84], [-5.96, 7.2, 18.89], [0.0, 0.01, 20.28], [-5.96, 8.47, 20.28], [0.0, 2.92, 20.28], [-5.95, 7.2, 21.65], [1.99, 4.35, 21.76], [-0.01, 2.87, 23.09], [1.94, 5.62, 23.15], [0.03, 0.09, 23.14], [2.0, 4.46, 24.61], [-5.95, 7.23, 24.45], [-3.97, 11.4, 26.11], [-5.95, 8.35, 25.86], [0.01, 3.03, 25.96], [-5.93, 7.13, 27.1], [1.98, 7.1, 7.77], [0.0, 5.69, 8.82], [-1.98, 2.63, 9.01], [-3.98, 3.01, 8.92], [-1.99, 1.51, 10.43], [-1.99, 4.43, 10.31], [-3.97, 2.85, 11.81], [-1.98, 5.6, 11.75], [-0.0, 5.75, 11.76], [-1.99, 4.35, 13.17], [-1.99, 1.51, 13.22], [0.0, 5.69, 14.61], [-1.99, 2.78, 14.61], [-3.97, 2.92, 14.61], [-1.99, 1.51, 16.01], [-1.99, 4.35, 16.05], [-3.97, 2.85, 17.45], [-1.99, 5.62, 17.45], [0.0, 5.76, 17.45], [-1.99, 4.35, 18.84], [-1.99, 1.51, 18.89], [0.0, 5.69, 20.28], [-1.99, 2.78, 20.28], [-3.97, 2.92, 20.28], [-1.98, 1.52, 21.66], [-1.98, 4.35, 21.75], [-3.98, 2.87, 23.08], [-2.03, 5.62, 23.14], [0.03, 5.77, 23.14], [-1.97, 4.45, 24.6], [-1.97, 1.54, 24.45], [0.0, 5.72, 26.08], [-1.98, 2.66, 25.87], [-3.97, 3.02, 25.95], [-1.97, 1.44, 27.11], [-4.36, 7.43, 52.79], [1.25, 3.41, 52.8], [1.43, 5.42, 51.31], [-4.53, 9.67, 50.38], [0.44, 3.99, 49.56], [-5.52, 8.25, 48.63], [2.59, 4.59, 47.16], [-3.71, 9.08, 47.13], [0.52, 3.95, 44.08], [-5.78, 8.44, 44.07], [2.33, 4.77, 42.58], [-3.63, 9.03, 41.66], [1.34, 3.35, 40.82], [-4.62, 7.61, 39.89], [-4.45, 9.63, 38.42], [1.16, 5.59, 38.39], [1.43, 3.3, 35.34], [-4.88, 7.79, 35.32], [-4.71, 9.8, 33.84], [1.25, 5.54, 32.9], [-5.7, 8.39, 32.08], [0.26, 4.11, 31.14], [-3.5, 8.91, 29.56], [2.12, 4.94, 29.66], [-0.39, 4.59, 52.79], [-2.72, 6.25, 52.8], [-2.55, 8.26, 51.31], [-0.56, 6.83, 50.38], [-3.53, 6.83, 49.56], [-1.55, 5.41, 48.63], [-1.38, 7.43, 47.16], [0.26, 6.24, 47.13], [-3.45, 6.79, 44.08], [-1.81, 5.59, 44.07], [-1.64, 7.61, 42.58], [0.35, 6.18, 41.66], [-2.63, 6.19, 40.82], [-0.64, 4.76, 39.89], [-0.48, 6.78, 38.42], [-2.81, 8.44, 38.39], [-2.54, 6.14, 35.34], [-0.9, 4.95, 35.32], [-0.73, 6.96, 33.84], [-2.74, 8.39, 32.94], [-1.73, 5.54, 32.08], [-3.71, 6.97, 31.16], [0.43, 6.08, 29.6], [-1.82, 7.8, 29.81], [-6.35, 4.59, 52.79], [-0.73, 0.57, 52.8], [-0.56, 2.58, 51.31], [-6.52, 6.83, 50.38], [-1.55, 1.15, 49.56], [-7.51, 5.41, 48.63], [0.6, 1.75, 47.16], [-5.7, 6.24, 47.13], [-1.46, 1.1, 44.08], [-7.77, 5.59, 44.07], [0.35, 1.93, 42.58], [-5.61, 6.18, 41.66], [-0.65, 0.5, 40.82], [-6.6, 4.76, 39.89], [-6.43, 6.78, 38.42], [-0.82, 2.75, 38.39], [-0.56, 0.46, 35.34], [-6.86, 4.95, 35.32], [-6.69, 6.96, 33.84], [-0.73, 2.69, 32.91], [-7.69, 5.54, 32.08], [-1.73, 1.28, 31.13], [-5.61, 6.14, 29.82], [0.06, 2.15, 29.59], [-2.38, 1.74, 52.79], [-4.7, 3.41, 52.8], [-4.53, 5.42, 51.31], [-2.54, 3.99, 50.38], [-5.52, 3.99, 49.56], [-3.54, 2.57, 48.63], [-3.37, 4.59, 47.16], [-1.73, 3.4, 47.13], [-5.44, 3.95, 44.08], [-3.79, 2.75, 44.07], [-3.63, 4.77, 42.58], [-1.64, 3.34, 41.66], [-4.62, 3.35, 40.82], [-2.63, 1.92, 39.89], [-2.46, 3.94, 38.42], [-4.79, 5.59, 38.39], [-4.53, 3.3, 35.34], [-2.89, 2.11, 35.32], [-2.72, 4.12, 33.84], [-4.69, 5.54, 32.93], [-3.71, 2.7, 32.08], [-5.7, 4.12, 31.18], [-1.61, 3.31, 29.69], [-3.92, 5.03, 29.54]], "largest_force_eV_per_A": 0.051}, "notes_on_the_results": {"warnings": ["BaTiO₃'s bare levels, and so the dipole, are those of its partly filled plane, and may be far from a real surface's. So may the line-up, where the crystals hardly bond."]}, "run_times": ["structure search with the learned potential PET-MAD and D3 (201 atoms): 306 s on 16 vCPUs (Intel Xeon).", "r²SCAN+rVV10 potentials and edges of a bulk crystal in our DFT code, 2 runs (5 to 8 atoms): 4 to 17 s each on 16 vCPUs (AMD EPYC, Intel Xeon).", "HSE06 band edges of a bulk crystal in our DFT code, 2 runs (5 to 8 atoms): 6 to 19 s each on 16 vCPUs (AMD EPYC, Intel Xeon).", "r²SCAN+rVV10 relaxation of a slab in our DFT code, 3 runs (96 to 201 atoms): 50 to 896 s each on 16 vCPUs (AMD EPYC).", "r²SCAN+rVV10 single point of a slab in our DFT code, 3 runs (96 to 201 atoms): 61 to 342 s each on 16 vCPUs (AMD EPYC)."]}